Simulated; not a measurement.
{"series": "Te at the Σ5 (210)[001] symmetric tilt boundary of fcc metals", "what_changes": "the host", "about": "These values are gathered from the members' own records, and the series may have further members that aren't given here. A pair of members is compared in the methods that have both. The methods disagree on it if two put it in opposite orders, each by more than any stated margin, and it's otherwise too close to tell if one is within that margin. Signs are counted likewise. A percentage is null where the mean size is within the margin. Agreement between methods doesn't show that they're right.", "quantities": [{"quantity": "segregation energy, in eV: the guest's lowest form at the boundary less its lowest in the bulk, so negative where it's bound", "methods_and_checks": [{"for": ["Ni"], "about": "In our tests on 14 cases in metals, twice the area moved the lowest segregation energy by 0.04 eV on average (6% of the mean size, and at most 0.20 eV), and the change in the work of separation by 0.05 eV on average (5% of the mean size, and at most 0.39 eV). Harder searches on other potentials found a form over 0.05 eV lower, in the bulk or at the boundary, in none of 40 random cases, and on the faces in 1 of 40. This sort missed its lab check, of segregation energies in metals. Differences between guests' enthalpies in one metal were off by 0.43 eV, or 139% of their measured size. The median of three of our higher-energy boundaries stood for a polycrystal. Ours is the lowest site's energy at 0 K, while a measurement is made hot, and averages over many sites."}, {"for": ["Cu", "Ag"], "about": "r²SCAN relaxations, from a learned potential's search, with the other methods as single points on those structures, scaled to their own lattices. They're at 0 K, with one guest in a small periodic cell. In our tests on 14 cases in metals, twice the area moved the lowest segregation energy by 0.04 eV on average (6% of the mean size, and at most 0.20 eV), and the change in the work of separation by 0.05 eV on average (5% of the mean size, and at most 0.39 eV). Harder searches on other potentials found a form over 0.05 eV lower, in the bulk or at the boundary, in none of 40 random cases, and on the faces in 1 of 40. This sort missed its lab check, of segregation energies in metals. Differences between guests' enthalpies in one metal were off by 0.43 eV, or 139% of their measured size. The median of three of our higher-energy boundaries stood for a polycrystal. Ours is the lowest site's energy at 0 K, while a measurement is made hot, and averages over many sites."}], "members": [{"member": "Ni"}, {"member": "Cu", "r²SCAN": -1.08, "PBEsol": -1.04, "RPBE": -0.87}, {"member": "Ag", "note": "A form that counts at the boundary moves three or more of the host's atoms by over 0.6 Å in this narrow cell, so its energy may depend on the coverage. ", "r²SCAN": -0.62, "PBEsol": -0.65, "RPBE": -0.47}]}, {"quantity": "change in the ideal work of separation, in eV for each guest, when the boundary is parted into two free faces, with the guest in its lowest form on or just under either face", "methods_and_checks": [{"for": ["Ni"], "about": "In our tests on 14 cases in metals, twice the area moved the lowest segregation energy by 0.04 eV on average (6% of the mean size, and at most 0.20 eV), and the change in the work of separation by 0.05 eV on average (5% of the mean size, and at most 0.39 eV). Harder searches on other potentials found a form over 0.05 eV lower, in the bulk or at the boundary, in none of 40 random cases, and on the faces in 1 of 40. This sort passed its lab check, of the sign of a guest's effect on cohesion in metals. Most of those measurements are loose, and the size of the change is unchecked."}, {"for": ["Cu", "Ag"], "about": "r²SCAN relaxations, from a learned potential's search, with the other methods as single points on those structures, scaled to their own lattices. They're at 0 K, with one guest in a small periodic cell. In our tests on 14 cases in metals, twice the area moved the lowest segregation energy by 0.04 eV on average (6% of the mean size, and at most 0.20 eV), and the change in the work of separation by 0.05 eV on average (5% of the mean size, and at most 0.39 eV). Harder searches on other potentials found a form over 0.05 eV lower, in the bulk or at the boundary, in none of 40 random cases, and on the faces in 1 of 40. This sort passed its lab check, of the sign of a guest's effect on cohesion in metals. Most of those measurements are loose, and the size of the change is unchecked."}], "members": [{"member": "Ni"}, {"member": "Cu", "r²SCAN": -2.41, "PBEsol": -2.13, "RPBE": -1.96}, {"member": "Ag", "note": "A form that counts at the boundary moves three or more of the host's atoms by over 0.6 Å in this narrow cell, so its energy may depend on the coverage. ", "r²SCAN": -1.25, "PBEsol": -1.14, "RPBE": -0.91}]}]}